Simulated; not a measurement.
{"material": "P3₁21 AlAsO₄(0001) on R-3m Sr₃V₂O₈(0001)", "family": "junctions of semiconductors and insulators", "design": {"substrate": "Sr3V2O8", "film": "AlAsO4", "fit": 1}, "method": "One abrupt interface between two stoichiometric slabs in vacuum, at 0 K, with the film strained to the substrate. Indices are on the axes of each space group's standard setting. Each crystal was relaxed beforehand in r²SCAN+rVV10 in VASP. The learned potential PET-MAD ranked its faces and endings, and with D3 chose the arrangement, and but for magnetic metals and some other magnets set the film's thinning and inner displacements and each slab's far face, which DFT holds as they are. r²SCAN+rVV10 in our DFT code (PAW, 480 eV, dipole correction) relaxed up to 6 Å on each side of the interface, and the same atoms of each slab alone, for up to three pairs of endings. The values are those of the pair with the highest work of separation less the cost of its two cuts, which is the potential's less what the bare slabs gain in DFT. That pair's bare film is then compared, by its shape, with a table, made once beforehand, of the substrates that this library's calculations relaxed for the same cut of its face. Here the most like of them lies clearly above the lowest in a cell that tiles this one, of those with no more paired anions. So the film is also started from that lowest slab, strained to fit, and relaxed and run in the same way as the search's. It ends 0.09 J/m² lower, so the work of separation, the film's bare levels and the dipole are that film's. The field that carries the film's band edges to the interface in the joined cell is still fitted with the search's own film. Band edges are those of the unstrained bulk crystals in HSE06, plus any spin–orbit shift, lined up by the atoms' potentials in each slab's middle, and followed to the interface along any field there. The spin–orbit shifts of Sr₃V₂O₈ and AlAsO₄ are from r²SCAN in VASP.", "check_against_measurements": {"summary": "The valence offsets were compared with published measurements on 103 pairs, whatever face was measured, and the conduction offsets on 40, many of them derived from measured gaps. They were 0.91 and 0.93 eV off (root mean square). Half of the valence offsets were within 0.38 eV, but 19 missed by over 1 eV, and the worst by 3.9 eV. Sorted afterwards, those with a face that is said to be made neutral by a partly filled plane, or with a warning of a field, did no better than predicting no change, and those with a gap of over 6 eV were about 1.2 eV off. The work and the dipole are unchecked. About a fifth of the library was added after this comparison: most of its magnets, ordered alloys and semimetals, every crystal of over 24 atoms, and those with Pr, Nd or a noble gas.", "properties": {"valence offset": {"bar": "missed, with a mean error in a change of 0.92 eV, against a bar of 0.35 and 1.76 for predicting no change", "least_change_taken_as_resolved": "0.95 eV"}, "conduction offset": {"bar": "missed, with a mean error in a change of 0.70 eV, against a bar of 0.35 and 1.42 for predicting no change", "least_change_taken_as_resolved": "0.95 eV"}}}, "known_limit": "Our DFT code often warns that a k-mesh, which is shifted off Γ, lacks the crystal's symmetry. For 107 bulk crystals with that warning, the HSE06 gaps were within 0.1 eV of VASP's. Its effect on the slabs is untested.", "warnings": ["Nothing tests how far the two crystals would react in time, or whether this interface could be grown. Other faces, endings or oxygen contents can give very different values."], "caution": "Some of these results are doubtful; see the notes after them.", "substrate": {"formula": "Sr3V2O8", "space_group": "R-3m", "lattice_lengths_A": [5.579, 5.579, 20.135], "face": "(0001)", "cells_in_the_ending": 1, "outer_planes_before_relaxing": "Sr, O₃ at 0.6 Å, V at 1.2 Å, SrO at 2.5 Å", "on_the_relaxed_bare_face": "each element's outermost atom lies at a depth of 0.0 Å for Sr, 0.2 Å for O and 1.0 Å for V", "hse06_gap_eV": 5.23, "r2scan_rvv10_gap_without_spin_orbit_coupling_eV": 4.06, "spin_orbit_coupling_included": true, "bare_ionisation_energy_eV": 5.38, "bare_electron_affinity_eV": 0.14}, "film": {"formula": "AlAsO4", "space_group": "P3_121", "lattice_lengths_A": [4.959, 4.959, 11.207], "face": "(0001)", "cells_in_the_ending": 4, "outer_planes_before_relaxing": "Al₂, O₄ at 0.6 Å, O₄ at 1.4 Å, As₄ at 1.9 Å", "on_the_relaxed_bare_face": "each element's outermost atom lies at a depth of 0.0 Å for O, 0.2 Å for Al and 1.2 Å for As", "note": "The lattice lengths are the unstrained crystal's, and the bare levels the strained film's.", "hse06_gap_eV": 6.23, "r2scan_rvv10_gap_without_spin_orbit_coupling_eV": 4.91, "spin_orbit_coupling_included": true, "bare_ionisation_energy_eV": 9.09, "bare_electron_affinity_eV": 2.86}, "fit": "4 cells of AlAsO₄(0001) on 3 of Sr₃V₂O₈(0001), with [2-1-10] along [10-10], in 80.9 Å² and 237 atoms; the film is strained by −2.6% and −2.6% in the plane and +1.6% along its normal", "values": {"valence_offset_eV": -0.9, "conduction_offset_eV": 0.1, "work_of_separation_J_per_m2": 1.54, "shortest_distance_across_A": 1.78, "interface_dipole_eV": 2.82, "alignment": "between types I and II, as the two conduction edges are nearly level"}, "standard_errors": {}, "definitions": {"valence_offset_eV": "The film's valence edge less the substrate's.", "conduction_offset_eV": "The film's conduction edge less the substrate's.", "work_of_separation_J_per_m2": "The energy to part the interface into two relaxed slabs, with the film still strained.", "shortest_distance_across_A": "The shortest distance between an atom of the substrate and one of the film.", "interface_dipole_eV": "How far joining raises the film's levels against the substrate's, from where a common vacuum level puts them."}, "search": ["the learned potential PET-MAD, with D3's dispersion, relaxed 32 placings, and has a work of separation of 1.64 J/m² for this one, against its own bare slabs", "Sr₃V₂O₈ ends, before relaxing and in one cell of its face, in Sr, O₃ at 0.6 Å, V at 1.2 Å, SrO at 2.5 Å", "AlAsO₄(0001) is made neutral by a partly filled outer plane, and ends, before relaxing and in 4 cells of its face, in Al₂, O₄ at 0.6 Å, O₄ at 1.4 Å, As₄ at 1.9 Å", "AlAsO₄ is chiral, and the search may have laid it in either hand"], "other_endings": [], "bonding": "shortest distance across 1.78 Å (Al–O, the film's atom first); contacts within 1.17 times their covalent radii and 0.7 Å of both atoms' shortest: Al–O 4.9 per nm² at 1.78–1.91 Å, O–Sr 9.9 per nm² at 2.34–2.95 Å, As–Sr 1.2 per nm² at 3.18 Å", "structure": {"cell_A": [[0.0, 9.663, 0.0], [-8.368, -4.831, 0.0], [0.0, 0.0, 51.2]], "symbols": "Sr O O O V O Sr O V O O O Sr Sr O O O V O Sr O V O O O Sr Sr O O O V O Sr O V O O O Sr Sr O O O V O Sr O V O O O Sr Sr O O O V O Sr O V O O O Sr Sr O O O V O Sr O V O O O Sr Sr O O O V O Sr O V O O O Sr Sr O O O V O Sr O V O O O Sr Sr O O O V O Sr O V O O O Sr Al Al O O O O O O O O As As As As O O O O O O O O Al Al Al Al O O O O O O O O As As As As O O O O O O O O Al Al Al Al O O O O O O O O As As As As O O O O O O O O Al Al Al Al O O O O O O O O As As As As O O O O O O O O Al Al Al Al O O O O O O O O As As As As O O O O O O O O Al Al", "substrate_atoms": 117, "positions_from_the_learned_potential_A": [[-5.68, 0.01, 6.79], [-6.92, 2.18, 7.22], [-4.07, 2.73, 7.42], [-5.95, 4.95, 7.04], [-2.84, 1.61, 7.81], [-2.6, 4.67, 9.07], [-5.74, 3.41, 9.21], [-2.69, 1.29, 9.48], [-2.8, 4.83, 10.75], [-4.18, 3.99, 11.28], [-7.0, 4.08, 11.42], [-5.65, 1.63, 11.25], [-2.79, 1.61, 11.89], [-5.58, 3.22, 13.31], [-4.18, 0.81, 13.91], [-1.4, 0.81, 13.91], [-2.79, 3.22, 13.91], [-2.79, 4.83, 14.5], [-5.58, 3.22, 15.72], [-2.79, 1.61, 15.96], [-2.79, 4.83, 16.19], [-5.58, 3.22, 17.42], [-1.4, 2.42, 18.01], [-4.18, 2.42, 18.01], [-2.79, 0.0, 18.01], [-2.79, 4.83, 18.6], [-2.79, 1.61, 20.02], [-4.18, 4.09, 20.72], [-6.96, 4.05, 20.61], [-5.55, 1.64, 20.52], [-5.58, 3.22, 21.2], [-3.07, 0.94, 22.29], [-5.59, 0.05, 22.48], [-5.69, 3.06, 22.87], [-2.95, 1.38, 23.91], [-4.31, 0.74, 24.71], [-1.5, 0.8, 24.58], [-2.97, 3.07, 24.06], [-5.21, 3.25, 25.32], [-0.1, 0.01, 6.79], [-1.34, 2.18, 7.22], [-6.86, -2.1, 7.42], [-0.37, 4.95, 7.04], [-5.63, -3.23, 7.81], [-5.39, -0.16, 9.07], [-0.16, 3.41, 9.21], [-5.48, 6.12, 9.48], [-5.58, 0.0, 10.75], [-6.97, -0.84, 11.28], [-1.42, 4.08, 11.42], [-0.07, 1.63, 11.25], [-5.58, -3.22, 11.89], [-8.37, -1.61, 13.31], [-6.97, -4.03, 13.91], [-4.18, 5.64, 13.91], [-5.58, -1.61, 13.91], [-5.58, -0.0, 14.5], [-0.0, 3.22, 15.72], [-5.58, -3.22, 15.96], [-5.58, -0.0, 16.19], [-0.0, 3.22, 17.42], [-4.18, -2.42, 18.01], [-6.97, -2.42, 18.01], [-5.58, 4.83, 18.01], [-5.58, -0.0, 18.6], [-5.58, -3.22, 20.02], [-6.98, -0.89, 20.62], [-1.42, 3.99, 20.61], [-0.08, 1.62, 20.55], [-0.04, 3.19, 21.22], [-5.99, -3.27, 22.54], [-8.26, -4.6, 22.65], [-0.15, 3.01, 22.91], [-5.56, -3.15, 24.17], [-6.8, -3.8, 25.21], [-4.26, 5.52, 24.42], [-5.42, -1.48, 24.63], [-0.96, 3.18, 25.43], [-2.89, 4.84, 6.79], [-4.13, 7.01, 7.22], [-1.28, 7.56, 7.42], [-3.16, 0.12, 7.04], [-0.05, 6.44, 7.81], [-8.18, 4.67, 9.07], [-2.95, -1.42, 9.21], [-8.27, 1.29, 9.48], [-0.01, 0.0, 10.75], [-1.39, 8.82, 11.28], [-4.21, -0.75, 11.42], [-2.86, 6.47, 11.25], [-0.0, 6.44, 11.89], [-2.79, -1.61, 13.31], [-1.39, 5.64, 13.91], [-6.97, 0.81, 13.91], [-0.0, 8.05, 13.91], [-0.0, -0.0, 14.5], [-2.79, -1.61, 15.72], [0.0, 6.44, 15.96], [-0.0, -0.0, 16.19], [-2.79, -1.61, 17.42], [-6.97, 2.42, 18.01], [-1.39, 7.25, 18.01], [-8.37, 0.0, 18.01], [-0.0, -0.0, 18.6], [-8.37, 1.61, 20.02], [-1.36, 8.83, 20.7], [-4.23, -0.97, 20.6], [-2.68, 6.45, 20.53], [-2.77, 8.02, 21.22], [-8.1, 1.08, 22.39], [-2.62, 5.06, 22.62], [-2.8, 7.72, 22.89], [-8.18, 1.52, 24.02], [-1.19, 5.62, 24.69], [-6.72, 1.06, 24.88], [-8.36, 3.17, 24.18], [-1.99, 8.1, 25.65], [-7.91, -3.07, 43.39], [-3.73, -0.66, 43.4], [-0.48, 7.08, 44.38], [-1.05, 2.1, 44.4], [-5.24, -0.32, 44.41], [-4.68, 4.66, 44.38], [-3.32, 7.37, 44.03], [-3.47, 1.17, 43.31], [-7.65, -1.24, 43.3], [-7.5, 4.96, 44.02], [-1.75, 7.14, 43.39], [-2.14, 2.15, 43.14], [-6.32, -0.27, 43.13], [-5.93, 4.74, 43.39], [-2.1, -0.93, 42.51], [-2.48, 3.61, 42.42], [-6.66, 1.19, 42.42], [-6.28, -3.34, 42.51], [-1.58, 6.2, 42.0], [-0.91, 1.47, 42.0], [-5.09, -0.94, 42.0], [-5.76, 3.78, 41.99], [-1.61, 4.64, 41.27], [-1.37, -0.05, 41.19], [-5.56, -2.46, 41.19], [-5.79, 2.22, 41.27], [-8.26, 4.13, 40.64], [-0.04, 4.09, 40.65], [-4.22, 1.68, 40.65], [-4.08, 6.54, 40.65], [-2.5, 4.62, 39.75], [-2.44, -0.11, 39.8], [-6.62, -2.52, 39.81], [-6.68, 2.2, 39.75], [-7.94, 3.2, 39.29], [-7.94, -1.63, 39.29], [-3.76, 0.79, 39.29], [-3.76, 5.62, 39.29], [-0.81, 7.01, 38.79], [-0.81, 2.18, 38.79], [-4.99, -0.23, 38.79], [-4.99, 4.6, 38.79], [-3.41, 6.61, 37.97], [-3.41, 1.78, 37.97], [-7.6, -0.64, 37.97], [-7.6, 4.19, 37.97], [-1.87, 7.2, 37.41], [-1.87, 2.37, 37.41], [-6.06, -0.04, 37.41], [-6.06, 4.79, 37.41], [-2.05, -0.82, 36.86], [-2.05, 4.01, 36.86], [-6.23, 1.6, 36.86], [-6.23, -3.23, 36.86], [-1.27, 6.4, 35.97], [-1.27, 1.57, 35.97], [-5.46, -0.84, 35.97], [-5.46, 3.99, 35.97], [-1.44, 4.8, 35.5], [-1.44, -0.03, 35.5], [-5.63, -2.44, 35.5], [-5.63, 2.39, 35.5], [-8.31, 4.25, 34.99], [-8.31, -0.58, 34.99], [-4.12, 1.83, 34.99], [-4.12, 6.66, 34.99], [-2.47, 4.6, 34.18], [-2.47, -0.23, 34.18], [-6.66, -2.64, 34.18], [-6.66, 2.19, 34.18], [-7.94, 3.23, 33.61], [-7.94, -1.61, 33.61], [-3.75, 0.81, 33.61], [-3.75, 5.64, 33.61], [-0.9, 7.08, 33.06], [-0.9, 2.25, 33.06], [-5.08, -0.17, 33.06], [-5.08, 4.66, 33.06], [-3.36, 6.56, 32.18], [-3.36, 1.73, 32.18], [-7.55, -0.69, 32.18], [-7.55, 4.15, 32.18], [-1.86, 7.13, 31.68], [-1.87, 2.33, 31.69], [-6.08, -0.01, 31.74], [-6.07, 4.77, 31.72], [-2.17, -1.0, 31.07], [-2.14, 3.86, 31.06], [-6.29, 1.56, 31.24], [-6.28, -3.29, 31.25], [-1.14, 6.27, 30.43], [-1.15, 1.48, 30.43], [-5.36, -0.79, 30.43], [-5.4, 3.99, 30.39], [-1.54, 4.74, 29.66], [-1.42, -0.1, 29.76], [-5.31, -2.47, 30.07], [-5.52, 2.33, 29.87], [-8.24, 4.01, 29.34], [-8.33, -0.8, 29.2], [-3.97, 1.74, 29.33], [-3.9, 6.37, 29.5], [-2.53, 4.63, 28.19], [-2.27, 0.01, 28.19], [-6.18, -2.51, 28.5], [-6.53, 2.1, 28.44], [-7.97, 2.91, 28.08], [-7.53, -1.63, 28.02], [-3.53, 1.1, 27.83], [-3.8, 5.74, 27.91], [-0.84, 6.81, 27.56], [-8.3, -3.02, 27.37], [-4.78, 0.11, 27.25], [-5.22, 4.87, 27.44], [-3.64, 6.91, 26.79], [-3.13, 2.27, 26.73], [-7.22, -0.73, 26.64], [-7.58, 3.93, 26.76], [-5.67, -0.11, 25.74], [-6.87, 5.53, 26.97]], "relaxed_positions_A": [[-5.68, 0.01, 6.79], [-6.92, 2.18, 7.22], [-4.07, 2.73, 7.42], [-5.95, 4.95, 7.04], [-2.84, 1.61, 7.81], [-2.6, 4.67, 9.07], [-5.74, 3.41, 9.21], [-2.69, 1.29, 9.48], [-2.8, 4.83, 10.75], [-4.18, 3.99, 11.28], [-7.0, 4.08, 11.42], [-5.65, 1.63, 11.25], [-2.79, 1.61, 11.89], [-5.58, 3.22, 13.31], [-4.18, 0.81, 13.91], [-1.4, 0.81, 13.91], [-2.79, 3.22, 13.91], [-2.79, 4.83, 14.5], [-5.58, 3.22, 15.72], [-2.79, 1.61, 15.96], [-2.79, 4.83, 16.19], [-5.58, 3.22, 17.42], [-1.4, 2.42, 18.01], [-4.18, 2.42, 18.01], [-2.79, 0.0, 18.01], [-2.79, 4.83, 18.6], [-2.79, 1.61, 20.02], [-4.17, 4.06, 20.73], [-6.94, 4.05, 20.61], [-5.54, 1.62, 20.55], [-5.58, 3.21, 21.21], [-3.01, 0.89, 22.29], [-5.57, -0.0, 22.48], [-5.7, 3.09, 22.89], [-2.92, 1.32, 23.91], [-4.27, 0.65, 24.72], [-1.47, 0.77, 24.6], [-2.97, 3.02, 24.06], [-5.17, 3.23, 25.3], [-0.1, 0.01, 6.79], [-1.34, 2.18, 7.22], [-6.86, -2.1, 7.42], [-0.37, 4.95, 7.04], [-5.63, -3.23, 7.81], [-5.39, -0.16, 9.07], [-0.16, 3.41, 9.21], [-5.48, 6.12, 9.48], [-5.58, 0.0, 10.75], [-6.97, -0.84, 11.28], [-1.42, 4.08, 11.42], [-0.07, 1.63, 11.25], [-5.58, -3.22, 11.89], [-8.37, -1.61, 13.31], [-6.97, -4.03, 13.91], [-4.18, 5.64, 13.91], [-5.58, -1.61, 13.91], [-5.58, 0.0, 14.5], [0.0, 3.22, 15.72], [-5.58, -3.22, 15.96], [-5.58, 0.0, 16.19], [0.0, 3.22, 17.42], [-4.18, -2.42, 18.01], [-6.97, -2.42, 18.01], [-5.58, 4.83, 18.01], [-5.58, 0.0, 18.6], [-5.58, -3.22, 20.02], [-6.97, -0.92, 20.62], [-1.41, 3.98, 20.62], [-0.08, 1.61, 20.57], [-0.03, 3.18, 21.23], [-5.91, -3.28, 22.53], [-8.24, -4.62, 22.65], [-0.12, 3.0, 22.93], [-5.53, -3.19, 24.17], [-6.81, -3.94, 25.11], [-4.21, 5.51, 24.47], [-5.49, -1.54, 24.69], [-0.95, 3.18, 25.42], [-2.89, 4.84, 6.79], [-4.13, 7.01, 7.22], [-1.28, 7.56, 7.42], [-3.16, 0.12, 7.04], [-0.05, 6.44, 7.81], [-8.18, 4.67, 9.07], [-2.95, -1.42, 9.21], [-8.27, 1.29, 9.48], [-0.01, 0.0, 10.75], [-1.39, 8.82, 11.28], [-4.21, -0.75, 11.42], [-2.86, 6.47, 11.25], [0.0, 6.44, 11.89], [-2.79, -1.61, 13.31], [-1.39, 5.64, 13.91], [-6.97, 0.81, 13.91], [0.0, 8.05, 13.91], [0.0, 0.0, 14.5], [-2.79, -1.61, 15.72], [0.0, 6.44, 15.96], [0.0, 0.0, 16.19], [-2.79, -1.61, 17.42], [-6.97, 2.42, 18.01], [-1.39, 7.25, 18.01], [-8.37, 0.0, 18.01], [0.0, 0.0, 18.6], [-8.37, 1.61, 20.02], [-1.33, 8.78, 20.73], [-4.21, -0.97, 20.6], [-2.68, 6.44, 20.55], [-2.77, 8.0, 21.25], [-8.08, 1.04, 22.38], [-2.63, 5.03, 22.61], [-2.85, 7.7, 22.92], [-8.17, 1.5, 24.01], [-1.17, 5.59, 24.69], [-6.69, 1.07, 24.87], [-8.4, 3.14, 24.15], [-2.04, 8.02, 25.59], [-7.91, -3.01, 43.43], [-3.73, -0.6, 43.43], [-0.48, 7.14, 44.41], [-1.05, 2.16, 44.44], [-5.24, -0.27, 44.44], [-4.67, 4.72, 44.42], [-3.31, 7.43, 44.07], [-3.47, 1.23, 43.34], [-7.65, -1.18, 43.34], [-7.5, 5.02, 44.05], [-1.74, 7.2, 43.42], [-2.14, 2.21, 43.17], [-6.32, -0.21, 43.17], [-5.92, 4.79, 43.42], [-2.1, -0.87, 42.54], [-2.48, 3.66, 42.45], [-6.66, 1.25, 42.45], [-6.28, -3.28, 42.54], [-1.58, 6.25, 42.03], [-0.91, 1.53, 42.03], [-5.08, -0.88, 42.03], [-5.76, 3.84, 42.03], [-1.6, 4.7, 41.3], [-1.37, 0.01, 41.22], [-5.55, -2.4, 41.22], [-5.78, 2.28, 41.3], [-8.26, 4.18, 40.68], [-0.04, 4.15, 40.68], [-4.22, 1.74, 40.68], [-4.07, 6.6, 40.68], [-2.49, 4.68, 39.78], [-2.43, -0.05, 39.84], [-6.62, -2.46, 39.84], [-6.67, 2.26, 39.78], [-7.94, 3.26, 39.33], [-7.94, -1.57, 39.33], [-3.75, 0.85, 39.33], [-3.75, 5.68, 39.33], [-0.8, 7.07, 38.82], [-0.8, 2.24, 38.82], [-4.99, -0.18, 38.82], [-4.99, 4.65, 38.82], [-3.41, 6.67, 38.01], [-3.41, 1.83, 38.01], [-7.59, -0.58, 38.01], [-7.59, 4.25, 38.01], [-1.87, 7.26, 37.44], [-1.87, 2.43, 37.44], [-6.05, 0.01, 37.44], [-6.05, 4.84, 37.44], [-2.05, -0.76, 36.89], [-2.05, 4.07, 36.89], [-6.23, 1.65, 36.89], [-6.23, -3.18, 36.89], [-1.27, 6.46, 36.01], [-1.27, 1.63, 36.01], [-5.45, -0.79, 36.01], [-5.45, 4.05, 36.01], [-1.44, 4.86, 35.54], [-1.44, 0.03, 35.54], [-5.62, -2.39, 35.54], [-5.62, 2.44, 35.54], [-8.3, 4.31, 35.03], [-8.3, -0.52, 35.03], [-4.12, 1.89, 35.03], [-4.12, 6.72, 35.03], [-2.47, 4.66, 34.22], [-2.47, -0.17, 34.22], [-6.65, -2.59, 34.22], [-6.65, 2.25, 34.22], [-7.93, 3.28, 33.65], [-7.93, -1.55, 33.65], [-3.75, 0.87, 33.65], [-3.75, 5.7, 33.65], [-0.9, 7.14, 33.1], [-0.9, 2.31, 33.1], [-5.08, -0.11, 33.1], [-5.08, 4.72, 33.1], [-3.36, 6.62, 32.21], [-3.36, 1.79, 32.21], [-7.54, -0.63, 32.21], [-7.54, 4.2, 32.21], [-1.85, 7.17, 31.7], [-1.87, 2.39, 31.71], [-6.08, 0.07, 31.79], [-6.07, 4.83, 31.75], [-2.16, -0.96, 31.1], [-2.14, 3.91, 31.08], [-6.3, 1.64, 31.3], [-6.27, -3.23, 31.31], [-1.13, 6.29, 30.47], [-1.14, 1.51, 30.48], [-5.31, -0.69, 30.51], [-5.4, 4.04, 30.43], [-1.58, 4.79, 29.64], [-1.43, -0.06, 29.78], [-5.3, -2.38, 30.14], [-5.55, 2.39, 29.89], [-8.27, 4.03, 29.34], [-8.42, -0.82, 29.16], [-4.0, 1.81, 29.34], [-3.93, 6.42, 29.54], [-2.65, 4.65, 28.22], [-2.3, 0.05, 28.24], [-6.13, -2.31, 28.59], [-6.59, 2.1, 28.5], [-8.03, 2.88, 28.12], [-7.51, -1.6, 28.02], [-3.56, 1.13, 27.85], [-3.89, 5.78, 27.96], [-0.92, 6.76, 27.66], [-8.21, -3.04, 27.37], [-4.82, 0.17, 27.28], [-5.33, 4.92, 27.48], [-3.71, 6.95, 26.83], [-3.13, 2.28, 26.73], [-7.25, -0.69, 26.64], [-7.66, 3.84, 26.74], [-5.68, -0.12, 25.76], [-6.95, 5.43, 26.85]], "largest_force_eV_per_A": 0.071}, "notes_on_the_results": {"warnings": ["AlAsO₄'s bare levels, and so the dipole, are those of its partly filled plane, and may be far from a real surface's. So may the line-up, where the crystals hardly bond.", "The joined cell has rearranged, moving an atom of Al in AlAsO₄ by 1.3 Å, and another search could end elsewhere.", "Alone, the slab of AlAsO₄ has rearranged, moving an atom of Al by 2.1 Å. Its bare levels are that slab's, and the work is measured against it.", "The joined cell is the search's own, and wasn't started again from the lower bare film, so it may not be the lowest. A lower one would have a higher work, and could have another line-up and dipole.", "The comparison with measurements had each search's own bare slabs and joined cell, so it doesn't test a work that is found this way."]}, "run_times": ["structure search with the learned potential PET-MAD and D3 (237 atoms): 965 s on 16 vCPUs (AMD EPYC).", "r²SCAN+rVV10 potentials and edges of a bulk crystal in our DFT code, 2 runs (13 to 18 atoms): 11 to 13 s each on 16 vCPUs (AMD EPYC, Intel Xeon).", "HSE06 band edges of a bulk crystal in our DFT code, 2 runs (13 to 18 atoms): 14 to 22 s each on 16 vCPUs (AMD EPYC).", "r²SCAN+rVV10 relaxation of a slab in our DFT code, 3 runs (117 to 237 atoms): 62 to 2,152 s each on 16 vCPUs (AMD EPYC, Intel Xeon).", "r²SCAN+rVV10 single point of a slab in our DFT code (237 atoms): 449 s on 60 vCPUs (Intel Xeon).", "r²SCAN+rVV10 single point of a slab in our DFT code, 2 runs (117 to 120 atoms): 131 to 203 s each on 16 vCPUs (AMD EPYC, Intel Xeon).", "r²SCAN+rVV10 relaxation of the film that starts from the table's slab in our DFT code (120 atoms): 118 s on 16 vCPUs (Intel Xeon).", "r²SCAN+rVV10 single point of the film that starts from the table's slab in our DFT code (120 atoms): 334 s on 16 vCPUs (Intel Xeon).", "HSE06 band edges of Sr₃V₂O₈, at listed points and over the zone, in our DFT code (13 atoms): 18 s on 16 vCPUs (AMD EPYC).", "HSE06 band edges of AlAsO₄, at listed points and over the zone, in our DFT code (18 atoms): 19 s on 16 vCPUs (AMD EPYC)."]}